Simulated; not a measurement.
{"series": "Selective deposition: Mo(C₆H₆)₂ [bis(benzene)molybdenum] on a layer of each inhibitor on bare TiN(100)", "what_changes": "the inhibitor", "about": "These values are gathered from the members' own records, and the series may have further members that aren't given here. A pair of members is compared in the methods that have both. The methods disagree on it if two put it in opposite orders, each by more than any stated margin, and it's otherwise too close to tell if one is within that margin. Signs are counted likewise. A percentage is null where the mean size is within the margin. Agreement between methods doesn't show that they're right.", "quantities": [{"quantity": "the whole precursor's adsorption energy on the full layer, in eV", "methods_and_checks": ["Plane-wave PAW DFT on slabs in the DFT code. Learned potentials proposed the structures, r²SCAN+rVV10 converged them, and any other method is a single point on those. Energies have no zero-point terms. Each member has the fastest of its searched reactions, by transition-state theory at 250 °C and 10 Pa, so the sort can change along the series. A product can fall back until its by-product leaves, or until a further step uses it up, which is assumed to take a second. An H atom that splits off an arriving molecule on a metal is assumed not to return. The layer is one packing in a small periodic cell, on an ideal slab, and a missing molecule repeats in every cell. A real layer has a range of gaps, and boundaries and dirt, and can spread aside to make room. A co-reactant can also change it, as by hydrolysing a silane's remaining ligands. So these numbers don't say whether a real film grows. No barrier in a layer has been checked against a measurement. Forty cases on layers were searched again, from another seed and with twice the effort. In r²SCAN+rVV10, 76 bound states moved by 0.06 eV on average (5% of the binding), and three were lower by 0.2 to 0.9 eV. 126 reactions' tops moved by 0.15 eV (13% of their mean distance from the gas's level): 12 were lower by 0.2 to 1.3 eV, and 14 higher by 0.2 to 1.0. So the fastest rate at 250 °C moved over a hundredfold on 17 of 75 faces. Both searches share their potentials and their rules for sites, and can miss the same path. These are calculated steps on ideal slabs, and no forecast of whether or where a film grows, even where the methods agree. A rule that we built on such steps called 22 of 50 published cases of selective deposition rightly (44%), where always saying “no selectivity” gets 25."], "members": [{"member": "AcOH [acetic acid]", "r²SCAN+rVV10": -0.59, "rev-vdW-DF2": -0.44, "optB88-vdW": -0.68}, {"member": "BuSH [butanethiol]", "r²SCAN+rVV10": -0.35, "rev-vdW-DF2": -0.31, "optB88-vdW": -0.46}, {"member": "Hacac [acetylacetone (enol)]", "r²SCAN+rVV10": -0.6, "rev-vdW-DF2": -0.52, "optB88-vdW": -0.74}, {"member": "SiMe₂(NMe₂)₂ [bis(dimethylamino)dimethylsilane]", "r²SCAN+rVV10": -0.71, "rev-vdW-DF2": -0.6, "optB88-vdW": -0.84}, {"member": "aniline", "r²SCAN+rVV10": -0.61, "rev-vdW-DF2": -0.54, "optB88-vdW": -0.73}], "agreement": {"margin": 0.1, "all methods": {"on_each_member's_sign": {"agree": 5, "disagree": 0}, "on_each_pair's_order": {"agree": 5, "disagree": 0, "too_close_to_tell": 5}}, "rev-vdW-DF2 against r²SCAN+rVV10": {"on_each_member's_sign": {"agree": 5, "disagree": 0}, "on_each_pair's_order": {"agree": 5, "disagree": 0, "too_close_to_tell": 5}, "mean_difference": 0.09, "mean_absolute_difference_as_percent_of_the_mean_size": 15.7, "mean_absolute_difference_in_changes_between_members_as_percent_of_their_mean_size": 35.1}, "optB88-vdW against r²SCAN+rVV10": {"on_each_member's_sign": {"agree": 5, "disagree": 0}, "on_each_pair's_order": {"agree": 5, "disagree": 0, "too_close_to_tell": 5}, "mean_difference": -0.118, "mean_absolute_difference_as_percent_of_the_mean_size": 20.6, "mean_absolute_difference_in_changes_between_members_as_percent_of_their_mean_size": 16.2}}}, {"quantity": "the energy of the fastest reaction's top on the full layer, from the reactants, in eV"}, {"quantity": "the whole precursor's adsorption energy on the layer with one molecule missing, in eV", "methods_and_checks": ["Plane-wave PAW DFT on slabs in the DFT code. Learned potentials proposed the structures, r²SCAN+rVV10 converged them, and any other method is a single point on those. Energies have no zero-point terms. Each member has the fastest of its searched reactions, by transition-state theory at 250 °C and 10 Pa, so the sort can change along the series. A product can fall back until its by-product leaves, or until a further step uses it up, which is assumed to take a second. An H atom that splits off an arriving molecule on a metal is assumed not to return. The layer is one packing in a small periodic cell, on an ideal slab, and a missing molecule repeats in every cell. A real layer has a range of gaps, and boundaries and dirt, and can spread aside to make room. A co-reactant can also change it, as by hydrolysing a silane's remaining ligands. So these numbers don't say whether a real film grows. No barrier in a layer has been checked against a measurement. Forty cases on layers were searched again, from another seed and with twice the effort. In r²SCAN+rVV10, 76 bound states moved by 0.06 eV on average (5% of the binding), and three were lower by 0.2 to 0.9 eV. 126 reactions' tops moved by 0.15 eV (13% of their mean distance from the gas's level): 12 were lower by 0.2 to 1.3 eV, and 14 higher by 0.2 to 1.0. So the fastest rate at 250 °C moved over a hundredfold on 17 of 75 faces. Both searches share their potentials and their rules for sites, and can miss the same path. These are calculated steps on ideal slabs, and no forecast of whether or where a film grows, even where the methods agree. A rule that we built on such steps called 22 of 50 published cases of selective deposition rightly (44%), where always saying “no selectivity” gets 25."], "members": [{"member": "AcOH [acetic acid]", "r²SCAN+rVV10": -1.08, "rev-vdW-DF2": -0.85, "optB88-vdW": -1.2}, {"member": "BuSH [butanethiol]", "r²SCAN+rVV10": -0.6, "rev-vdW-DF2": -0.52, "optB88-vdW": -0.78}, {"member": "Hacac [acetylacetone (enol)]", "r²SCAN+rVV10": -0.53, "rev-vdW-DF2": -0.44, "optB88-vdW": -0.65}, {"member": "SiMe₂(NMe₂)₂ [bis(dimethylamino)dimethylsilane]", "r²SCAN+rVV10": -0.98, "rev-vdW-DF2": -0.79, "optB88-vdW": -1.02}, {"member": "aniline", "r²SCAN+rVV10": -0.85, "rev-vdW-DF2": -0.62, "optB88-vdW": -0.98}], "agreement": {"margin": 0.1, "all methods": {"on_each_member's_sign": {"agree": 5, "disagree": 0}, "on_each_pair's_order": {"agree": 6, "disagree": 0, "too_close_to_tell": 4}}, "rev-vdW-DF2 against r²SCAN+rVV10": {"on_each_member's_sign": {"agree": 5, "disagree": 0}, "on_each_pair's_order": {"agree": 7, "disagree": 0, "too_close_to_tell": 3}, "mean_difference": 0.164, "mean_absolute_difference_as_percent_of_the_mean_size": 20.3, "mean_absolute_difference_in_changes_between_members_as_percent_of_their_mean_size": 29.7}, "optB88-vdW against r²SCAN+rVV10": {"on_each_member's_sign": {"agree": 5, "disagree": 0}, "on_each_pair's_order": {"agree": 7, "disagree": 0, "too_close_to_tell": 3}, "mean_difference": -0.118, "mean_absolute_difference_as_percent_of_the_mean_size": 14.6, "mean_absolute_difference_in_changes_between_members_as_percent_of_their_mean_size": 19.6}}}, {"quantity": "the energy of the fastest reaction's top on the layer with one molecule missing, from the reactants, in eV"}]}